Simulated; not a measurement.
{"formula": "Fr2LiYI6", "space_group": "Fm-3m", "property": "effective masses", "method": {"name": "r²SCAN+rVV10 without spin–orbit coupling or phonons, as the bare bands' conductivity masses, averaged over each edge's carriers at 300 K", "program": "The DFT code and BoltzTraP2 26.3.1", "known_error": "In our tests against HSE06 with spin–orbit coupling, r²SCAN's mean masses were 8% off for the electrons of 12 semiconductors and 13% off for the holes of nine, which were mostly too light."}, "notes": ["The distance to the next band is the least at one k-point, among the states within 0.1 eV of the edge.", "Spin–orbit coupling on its heavy atoms can change the masses markedly.", "Spin–orbit coupling splits a degenerate valence top, and in our tests on nine cubic crystals made the holes' density-of-states mass 1.8 times lighter.", "The remaining notes are on the crystal's structure and ground state.", "Nearly all the compounds of Fr from which the hull is built are copies of like elements' compounds, so a missing competing phase is likelier than usual.", "The gap of a halide in r²SCAN+rVV10 is typically 25 to 35% too narrow, by our tests.", "With spin–orbit coupling a gap in r²SCAN+rVV10 is usually too narrow, so it needn't be nearer the real one than the gap without."], "values": {"electron_mass_mₑ": 1.3, "electron_density_of_states_mass_mₑ": 3.9, "effective_density_of_conduction_states_at_300_K_per_cm3": 2e+20, "conduction_bottom_at": "Γ", "distance_to_the_next_conduction_band_eV": 0.0, "hole_mass_mₑ": 1.2, "hole_density_of_states_mass_mₑ": 4.9, "effective_density_of_valence_states_at_300_K_per_cm3": 2.8e+20, "valence_top_at": "Γ", "distance_to_the_next_valence_band_eV": 0.0}, "structure": {"cell": {"a": 11.903}, "sites": [["Fr", "8c", 0.25, 0.25, 0.25], ["Li", "4a", 0, 0, 0], ["Y", "4b", 0.5, 0.5, 0.5], ["I", "24e", 0.2479, 0, 0]], "relaxed_in": "r²SCAN+rVV10", "starting_structure": "a guess, made by putting other elements into another crystal's structure, with its cell estimated from like compounds, by learned potentials and a fit to DFT's volumes"}, "ground_state": {"method": "r²SCAN+rVV10", "program": "dft", "energy_above_hull_meV_per_atom": 0, "magnetic_order": "none"}, "notes_on_the_results": {"notes": ["Three bands meet at the conduction bottom, to within 5 meV.", "Three bands meet at the valence top, to within 5 meV."]}, "run_times": {"this_property": ["r²SCAN+rVV10 single point with band energies (10 atoms, 3×3×3 k-mesh, bands at 10 k-points): 40 s on 4 vCPUs (Intel Xeon).", "r²SCAN+rVV10 single point with band energies, 5 runs (10 atoms, 3×3×3 k-mesh): from 8 s (bands at 42 k-points) to 74 s (bands at 320 k-points) on 16 vCPUs, summing to 3.0 min.", "BoltzTraP2, band interpolation and Boltzmann transport (10 atoms, 9 bands, 265 irreducible k-points): 5 s on 4 vCPUs (AMD EPYC).", "Together these used 52 vCPU-minutes."]}}